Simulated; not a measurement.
{"series": "Interstitial F at the ⟨100⟩ edge dislocation in bcc elements", "what_changes": "the host", "about": "These values are gathered from the members' own records, and the series may have further members that aren't given here. A pair of members is compared in the methods that have both. The methods disagree on it if two put it in opposite orders, each by more than any stated margin, and it's otherwise too close to tell if one is within that margin. Signs are counted likewise. A percentage is null where the mean size is within the margin. Agreement between methods doesn't show that they're right.", "quantities": [{"quantity": "the binding energy at the best place found, in eV (positive for attraction)", "methods_and_checks": ["Plane-wave PAW DFT, on periodic arrays of dislocations 1 to 4 nm apart. PBEsol relaxed the structures, or RPBE those of Fe, Co and Ni, and the other methods are single points. This kind of calculation narrowly missed its check against measurements. r²SCAN gave 9 of 13 bindings within a factor of 1.5 (median error 18%), while H in Al, N in Fe, O in Ta and Ag in Al were 36 to 70% too weak. Differences between like cases had 13 of 16 signs right, but a median error of 53%, where 50% was allowed. That covers only the hosts Al, Fe, Ni, Cu, Ag, Ta and W."], "members": [{"member": "Mo", "PBEsol": 3.99, "r²SCAN": 4.13, "RPBE": 3.93}, {"member": "Ta", "PBEsol": 1.79, "r²SCAN": 1.66, "RPBE": 1.74}, {"member": "W", "PBEsol": 4.87, "r²SCAN": 5.07, "RPBE": 4.88}], "agreement": {"margin": 0.03, "all methods": {"on_each_member's_sign": {"agree": 3, "disagree": 0}, "on_each_pair's_order": {"agree": 3, "disagree": 0}}, "r²SCAN against PBEsol": {"on_each_member's_sign": {"agree": 3, "disagree": 0}, "on_each_pair's_order": {"agree": 3, "disagree": 0}, "mean_difference": 0.07, "mean_absolute_difference_as_percent_of_the_mean_size": 4.4, "mean_absolute_difference_in_changes_between_members_as_percent_of_their_mean_size": 10.7}, "RPBE against PBEsol": {"on_each_member's_sign": {"agree": 3, "disagree": 0}, "on_each_pair's_order": {"agree": 3, "disagree": 0}, "mean_difference": -0.0333, "mean_absolute_difference_as_percent_of_the_mean_size": 1.1, "mean_absolute_difference_in_changes_between_members_as_percent_of_their_mean_size": 2.3}}}]}